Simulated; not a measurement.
{"formula": "Ba4PtRe2O12", "space_group": "C2/m", "property": "orbital make-up of the electronic states", "method": {"name": "r²SCAN, with Löwdin's projections of the states", "program": "our DFT code", "known_error": "In our tests on 61 crystals, our DFT code and VASP agreed within 0.05 eV on a centre and 1 point on a share nine times in ten, but another choice of orbitals often changes a share by 10 to 60% of itself, and typically moves a centre by 0.1 eV, or by 0.3 for an early metal's d and 0.7 for a metal's p."}, "notes": ["Our DFT code projects the states on free atoms' orbitals, made orthogonal by Löwdin's method, and our own script averages over energy, so counts and shares are approximate.", "A shell's centre is the mean energy of the middle 80% of its filled states, over all its element's atoms, and its marks are the means around their 10% and 90% points. Its count includes its share of the bonds, so a formally empty shell has one too.", "What a shell has below the lowest energy that is counted, as in the 2s bands of N, O and F, is left out, so its count can be short.", "Energies are from the valence-band top, and states are counted down to −12 eV, or −17 for Ba 5p. A shell may have gaps between its marks, so its centre is a mean and needn't be a level. Weight in a distant band can pull a mark far out, and the centre too.", "The shares of the highest filled and the lowest empty state are means over any states that are degenerate with them. Those within 0.3 eV can differ, since a flatter band nearby can outweigh that state.", "The rest of the states lies in shells that aren't named, such as most elements' outer s, or in no orbital, as between the atoms. Most metals' empty p shells aren't projected on, so their neighbours' counts and shares take in part of that weight.", "The empty d shell of Ba is projected on for the shares, and not for the counts.", "The d shell of Ba is wide enough to take in part of the neighbours' states, so its weight in the filled states can be too high.", "These states are calculated without spin–orbit coupling, which would split Ba 5p, Pt 5d and Re 5d.", "The remaining notes are on the crystal's structure and ground state.", "With spin–orbit coupling a gap in r²SCAN is usually too narrow, so it needn't be nearer the real one than the gap without."], "caution": "The crystal's structure or ground state is in some doubt; see the notes after the results.", "values": {"filled_shells": {"Ba 5p": {"electrons_per_atom": 5.9, "centre_eV": -11.84, "lower_mark_eV": -12.3, "upper_mark_eV": -10.4}, "Pt 5d": {"electrons_per_atom": 8.3, "centre_eV": -2.26, "lower_mark_eV": -5.7, "upper_mark_eV": -0.3}, "Re 5d": {"electrons_per_atom": 3.8, "centre_eV": -6.14, "lower_mark_eV": -6.9, "upper_mark_eV": -4.7}, "O 2p": {"electrons_per_atom": 5.0, "centre_eV": -3.65, "lower_mark_eV": -6.5, "upper_mark_eV": -1.7}}, "shares_within_0.3_eV_of_the_valence_band_top_percent": {"Pt 5d": 49, "O 2p": 45, "Re 5d": 2, "Ba 5d": 2, "the rest": 2}, "shares_within_0.3_eV_of_the_conduction_band_bottom_percent": {"Re 5d": 53, "O 2p": 34, "Ba 5d": 6, "Pt 5d": 2, "the rest": 5}, "shares_of_the_highest_filled_state_percent": {"Pt 5d": 48, "O 2p": 46, "Ba 5d": 3, "Re 5d": 2, "the rest": 2}, "shares_of_the_lowest_empty_state_percent": {"Re 5d": 58, "O 2p": 29, "Ba 5d": 6, "the rest": 6}}, "structure": {"cell": {"a": 10.494, "b": 5.56, "c": 9.811, "beta": 102.49}, "sites": [["Ba", "4i", 0.1431, 0, 0.3984], ["Ba", "4i", 0.2542, 0, 0.8524], ["Pt", "2a", 0, 0, 0], ["Re", "4i", 0.4568, 0, 0.2648], ["O", "4i", 0.31, 0, 0.1254], ["O", "4i", 0.3723, 0, 0.6313], ["O", "8j", 0.0278, 0.2457, 0.1558], ["O", "8j", 0.1021, 0.2636, 0.6369]], "relaxed_in": "r²SCAN", "starting_structure": "a guess, made by putting other elements into another crystal's structure, and relaxing or resizing it with learned potentials"}, "ground_state": {"method": "r²SCAN", "program": "our DFT code", "energy_above_hull_meV_per_atom": 0, "magnetic_order": "none"}, "notes_on_the_results": {"notes": ["The highest energy at which Ba 5p holds most of the states is −11.37 eV, and the next band begins 3.95 eV above that.", "The remaining notes are on the crystal's structure and ground state.", "In our tests on compounds of Rh, Ir, Pd, Pt or Au with oxygen or a halogen, so narrow a gap in r²SCAN was typically 45 to 65% narrower than HSE06's, which may itself be too wide."]}, "run_times": {"this_property": ["Our DFT code, r²SCAN single point with density of states, 2 runs (19 atoms, 75 k-points, 864-point k-mesh for the density of states): 52 to 66 s each on 16 vCPUs (Intel Xeon).", "Of these, the runs added for the analysis of the shells (methods run: r²SCAN) used 14 vCPU-minutes.", "Of these, the runs added for the analysis of the band edges (methods run: r²SCAN) used 18 vCPU-minutes.", "A calculation may also rest on runs that weren't added for it."]}}